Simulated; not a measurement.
{"formula": "YSiF7", "space_group": "P2_1", "property": "lattice thermal conductivity", "of": {"temperature_K": 300}, "method": {"name": "the phonons' Boltzmann equation with three-phonon, four-phonon and isotope scattering, and wave-like tunnelling between branches, on forces from r²SCAN", "program": "The DFT code, phono3py 4.13 and FourPhonon 1.3, with our own scripts for the force constants", "known_error": "In our test of r²SCAN near 300 K on 44 crystals that are bonded in three dimensions, it lay typically 13% above single crystals' measured values and 50% above polycrystals', and one in ten was off by a factor of 2."}, "notes": ["The crystal is taken as perfectly ordered, and any mixing of its elements on one kind of site, as in a solid solution, would usually lower the conductivity, and greatly if their masses differ widely.", "The conductivity is a mean over directions, for the perfect lattice as it is at 0 K, whether or not that survives to this temperature.", "The force constants were fitted to the forces in 142 randomly displaced supercells, with Born charges found by perturbation theory with r²SCAN.", "The strongest bonds set the cubic forces' share, which says little of a loosely held atom.", "The carriers' medians are weighted by the heat that each mode carries, and that of the free path needn't be the product of the other two. These medians follow whichever modes still carry the heat, so more scattering can raise them.", "Branches are counted from the lowest at each wavevector.", "The phonons' mesh has 405 wavevectors, and a listed mode's share of the heat is that of all its equivalent wavevectors together. The modes nearest Γ also stand for the longer waves that the mesh misses, so their shares, and those of the lowest frequencies, depend on the mesh. The four-phonon rates are sampled at random, so the lifetime and share of a mode that is scattered mostly that way can be far off.", "Tunnelling between branches is in the conductivity, and is left out of the shares of the heat and of the medians. Tunnelling isn't calculated again for any figure in grains, with one isotope or without four-phonon scattering.", "The grains' walls are taken to scatter every phonon.", "Wavevectors q are in the reciprocal axes of the conventional cell.", "The remaining notes are on the crystal's structure and ground state.", "The gap of a halide in r²SCAN is typically 25 to 35% too narrow, by our tests."], "values": {"conductivity_W_per_m_K": 2.4, "conductivity_by_axis_W_per_m_K": {"a": 2.3, "b": 3.1, "c": 1.8}, "isotopically_pure_conductivity_W_per_m_K": 2.4, "conductivity_in_100_nm_grains_W_per_m_K": 2.1, "lattice_thermal_diffusivity_mm2_per_s": 0.93, "isochoric_heat_capacity_MJ_per_m3_K": 2.57, "heat_carriers": {"median_free_path_nm": 8.0, "median_speed_km_per_s": 3.0, "median_lifetime_ps": 2.8, "percent_of_heat_capacity_that_carries_half_the_heat": 1.4}, "frequency_below_which_heat_is_carried_cm-1": {"50%": 75, "90%": 235}, "percent_of_heat_by_frequency_cm-1": {"0 to 100": 70, "100 to 200": 18, "200 to 300": 3, "300 to 400": 1, "400 to 500": 1, "500 to 600": 3, "over 600": 3}, "percent_of_heat_by_branch": {"1": 27, "2": 16, "3": 9, "4": 7, "5": 15, "6": 2, "7 to 54": 24}, "modes_that_carry_the_most_heat": [{"branch": 1, "at": "q = (0, 1/9, 0)", "equivalent_wavevectors": 2, "frequency_cm-1": 24, "speed_km_per_s": 3.3, "lifetime_ps": 40, "percent_of_heat": 3.6}, {"branch": 5, "at": "q = (0, 0, 1/5)", "equivalent_wavevectors": 2, "frequency_cm-1": 60, "speed_km_per_s": 6.2, "lifetime_ps": 6.1, "percent_of_heat": 2.3}, {"branch": 1, "at": "q = (0, 1/9, 1/5)", "equivalent_wavevectors": 4, "frequency_cm-1": 38, "speed_km_per_s": 4.0, "lifetime_ps": 9.1, "percent_of_heat": 2.2}, {"branch": 2, "at": "q = (0, 1/9, 0)", "equivalent_wavevectors": 2, "frequency_cm-1": 35, "speed_km_per_s": 4.7, "lifetime_ps": 12, "percent_of_heat": 2.1}, {"branch": 2, "at": "q = (0, 0, 1/5)", "equivalent_wavevectors": 2, "frequency_cm-1": 29, "speed_km_per_s": 3.0, "lifetime_ps": 23, "percent_of_heat": 2.1}, {"branch": 3, "at": "q = (1/9, 0, 0)", "equivalent_wavevectors": 2, "frequency_cm-1": 41, "speed_km_per_s": 6.0, "lifetime_ps": 8.0, "percent_of_heat": 2.0}, {"branch": 2, "at": "q = (1/9, 0, 0)", "equivalent_wavevectors": 2, "frequency_cm-1": 31, "speed_km_per_s": 4.7, "lifetime_ps": 13, "percent_of_heat": 2.0}, {"branch": 2, "at": "q = (1/9, 1/9, 0)", "equivalent_wavevectors": 4, "frequency_cm-1": 31, "speed_km_per_s": 3.1, "lifetime_ps": 15, "percent_of_heat": 2.0}], "heat_capacity_weighted_anharmonic_linewidth_percent_of_frequency": 3.0, "that_linewidth_without_four_phonon_scattering_percent": 1.8, "cubic_forces_at_classical_thermal_displacements_percent_of_harmonic": 14, "four_phonon_percent_of_heat_carrying_phonons_scattering": 24, "tunnelling_percent_of_conductivity": 15}, "structure": {"cell": {"a": 5.729, "b": 5.166, "c": 7.67, "beta": 101.7}, "sites": [["Y", "2a", 0.1661, 0, 0.1878], ["Si", "2a", 0.3053, 0.0175, 0.719], ["F", "2a", 0.0843, 0.7998, 0.7121], ["F", "2a", 0.1048, 0.2628, 0.7015], ["F", "2a", 0.0969, 0.6333, 0.0366], ["F", "2a", 0.265, 0.0053, 0.4958], ["F", "2a", 0.3513, 0.035, 0.9438], ["F", "2a", 0.4849, 0.2812, 0.2627], ["F", "2a", 0.4802, 0.7415, 0.2799]], "relaxed_in": "r²SCAN", "starting_structure": "a guess, made by putting other elements into another crystal's structure, and relaxing or resizing it with learned potentials"}, "ground_state": {"method": "r²SCAN", "program": "dft", "energy_above_hull_meV_per_atom": 10, "magnetic_order": "none"}, "notes_on_the_results": {"notes": ["The conductivity would be 49% higher without four-phonon scattering, and 2% lower in the relaxation-time approximation. The rise without four-phonon scattering is more than those collisions' share suggests, partly since it rests on modes with little other scattering, which are sampled coarsely.", "Our own correction for the longest sound waves, which phono3py's mesh samples poorly, gives 10% of the conductivity.", "A separate calculation of its harmonic spectrum, by frozen waves, found no imaginary mode at its own wavevectors.", "The remaining notes are on the crystal's structure and ground state.", "The crystal lies 10 meV per atom above another structure of this formula, one built by analogy with a form of YPtF₇, in space group P2_1/c."]}, "run_times": {"this_property": ["Drawing of randomly displaced supercells: 3 s on 4 vCPUs (AMD EPYC).", "r²SCAN single point, 62 runs: from 14 s (54 atoms, 4 k-points) to 57 s (90 atoms, 2 k-points) on 4 vCPUs (AMD EPYC), summing to 31 min.", "r²SCAN single point, 84 runs: from 6 s (54 atoms, 2×2×2 k-mesh) to 39 s (90 atoms, 2×2×2 k-mesh) on 16 vCPUs, summing to 31 min.", "r²SCAN DFPT permittivity and Born charges with their ground state (18 atoms, 48 k-points): 63 s on 16 vCPUs (AMD EPYC).", "phono3py and FourPhonon, phonon Boltzmann transport with three-phonon scattering and randomly sampled four-phonon processes, after a fit of force constants to given forces (18 atoms, 405 three-phonon q-points): 13 min on 16 vCPUs (AMD EPYC).", "Together these used 14 vCPU-hours."]}}